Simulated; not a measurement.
{"formula": "MgZr5Rh6", "space_group": "Immm", "property": "orbital make-up of the electronic states", "method": {"name": "r²SCAN, with Löwdin's projections of the states", "program": "our DFT code", "known_error": "In our tests on 61 crystals, our DFT code and VASP agreed within 0.05 eV on a centre and 1 point on a share nine times in ten, but another choice of orbitals often changes a share by 10 to 60% of itself, and typically moves a centre by 0.1 eV, or by 0.3 for an early metal's d and 0.7 for a metal's p."}, "notes": ["Our DFT code projects the states on free atoms' orbitals, made orthogonal by Löwdin's method, and our own script averages over energy, so counts and shares are approximate.", "A shell's centre is the mean energy of the middle 80% of its filled states, over all its element's atoms, and its marks are the means around their 10% and 90% points. Its count includes its share of the bonds, so a formally empty shell has one too.", "Energies are from the Fermi level, and states are counted down to −12 eV, or −17 for Zr 4d. A shell may have gaps between its marks, so its centre is a mean and needn't be a level. Weight in a distant band can pull a mark far out, and the centre too.", "Densities of states are of both spins, and are converged to about 5%, except beside narrow peaks and in dips. Those at the Fermi level are averaged over about 0.1 eV, so beside a steep edge they take in its tail.", "The rest of the states lies in shells that aren't named, such as most elements' outer s, or in no orbital, as between the atoms. Most metals' empty p shells aren't projected on, so their neighbours' counts and shares take in part of that weight."], "structure": {"cell": {"a": 4.669, "b": 6.326, "c": 14.051}, "sites": [["Mg", "2a", 0, 0, 0], ["Zr", "2d", 0.5, 0, 0.5], ["Zr", "4i", 0, 0, 0.3336], ["Zr", "4j", 0.5, 0, 0.1597], ["Rh", "4h", 0, 0.2422, 0.5], ["Rh", "8l", 0, 0.2537, 0.171]], "relaxed_in": "r²SCAN", "starting_structure": "a guess, made by putting other elements into a known structure and scaling its cell"}, "values": {"filled_shells": {"Zr 4d": {"electrons_per_atom": 2.9, "centre_eV": -3.14, "lower_mark_eV": -4.8, "upper_mark_eV": -0.6}, "Rh 4d": {"electrons_per_atom": 8.4, "centre_eV": -3.18, "lower_mark_eV": -4.5, "upper_mark_eV": -1.6}}, "states_at_the_fermi_level_per_eV_per_atom": 0.69, "mean_states_per_eV_per_atom_in_ranges_from_the_fermi_level": {"−1.5 to 0 eV": 0.45, "−0.3 to 0 eV": 0.71, "0 to 0.3 eV": 0.78, "0 to 1.5 eV": 1.04}, "shares_at_the_fermi_level_percent": {"Zr 4d": 43, "Rh 4d": 40, "the rest": 17}, "states_at_the_fermi_level_per_eV_per_atom_of_its_element": {"Zr 4d": 0.72, "Rh 4d": 0.55}}, "ground_state": {"method": "r²SCAN", "program": "our DFT code", "energy_above_hull_meV_per_atom": 54, "magnetic_order": "none"}, "notes_on_the_results": {"notes": ["Within 1.5 eV of the Fermi level the density of states, per eV and atom and averaged over about 0.1 eV, is highest (1.24) at +0.95 eV. Within 1.5 eV of the Fermi level it is lowest (0.24) at −0.80 eV."]}, "run_times": {"this_property": ["Our DFT code, r²SCAN single point with density of states (12 atoms, 8×8×8 k-mesh, 15×15×15 k-mesh for the density of states): 1.8 min on 16 vCPUs (Intel Xeon)."]}}